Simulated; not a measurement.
{"series": "Adsorption of AlMe2Cl on bare silicides and aluminides, beyond DFT", "what_changes": "the compound", "about": "These values are gathered from the members' own records, and the series may have further members that aren't given here. A pair of members is compared in the methods that have both. The methods disagree on it if two put it in opposite orders, each by more than any stated margin, and it's otherwise too close to tell if one is within that margin. Signs are counted likewise. A percentage is null where the mean size is within the margin. Agreement between methods doesn't show that they're right.", "quantities": [{"quantity": "adsorption energy, in eV", "methods_and_checks": ["Plane-wave PAW DFT, with one adsorbate in a periodic slab's cell. A learned potential proposed the poses, r²SCAN+rVV10 relaxed the best, and the other functionals took its lowest structure, which they relaxed again on metals and left as it was elsewhere, so another form may be lower in them. Each value is for the lowest structure found in which the adsorbate stays whole, counted from the clean slab and the free adsorbate, and is negative for binding. A member that reacted in every start, or in effect in its lowest structure, is missing. Reactions weren't searched for and no barrier was calculated, so a member with no remark on a lower product may be only metastable too. Members can also differ in their cell, as each one's coverage shows, and unlike surfaces in their slab's thickness and in how fully they're ended. The methods beyond DFT are single points on r²SCAN+rVV10's structures. The RPA takes the whole slab and PBEsol's orbitals, and rSE adds renormalised single excitations. A CCSD(T)-corrected value is RPA+rSE's on the slab, or failing that r²SCAN+rVV10's, plus CCSD(T)'s difference from it on a capped cluster."], "members": [{"member": "bare C54-TiSi₂(001)", "note": "0.6 per nm²; Cl bonded to the surface's Ti at 2.53 Å; counted from a metastable form of the clean slab; counted from the monomer, though its vapour can be largely dimers; the search also met a lower product of a reaction, at -2.40 eV in r²SCAN+rVV10; in r²SCAN+rVV10 its class is unchecked against measurements; in RPA its class is unchecked against measurements", "RPA": -1.78, "r²SCAN+rVV10": -2.2, "rev-vdW-DF2": -2.06}, {"member": "bare NiSi(010), in the setting Pnma, whose b is the shortest axis", "note": "0.9 per nm²; Al bonded to the surface's Ni at 2.43 Å; counted from a metastable form of the clean slab; counted from the monomer, though its vapour can be largely dimers; the search also met a lower product of a reaction, at -2.53 eV in r²SCAN+rVV10; in r²SCAN+rVV10 its class is unchecked against measurements; its own record has a doubt; in RPA its class is unchecked against measurements", "RPA": -1.36, "r²SCAN+rVV10": -1.9, "rev-vdW-DF2": -1.6, "vdW-DF2": -0.64}], "agreement": {"margin": 0.05, "all methods": {"on_each_member's_sign": {"agree": 2, "disagree": 0}, "on_each_pair's_order": {"agree": 1, "disagree": 0}}, "r²SCAN+rVV10 against RPA": {"on_each_member's_sign": {"agree": 2, "disagree": 0}, "on_each_pair's_order": {"agree": 1, "disagree": 0}, "mean_difference": -0.48, "mean_absolute_difference_as_percent_of_the_mean_size": 30.6, "mean_absolute_difference_in_changes_between_members_as_percent_of_their_mean_size": 28.6}, "rev-vdW-DF2 against RPA": {"on_each_member's_sign": {"agree": 2, "disagree": 0}, "on_each_pair's_order": {"agree": 1, "disagree": 0}, "mean_difference": -0.26, "mean_absolute_difference_as_percent_of_the_mean_size": 16.6, "mean_absolute_difference_in_changes_between_members_as_percent_of_their_mean_size": 9.5}}}]}